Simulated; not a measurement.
{"property": "nucleation of a metal on a surface: a small cluster, flat against heaped", "metal": "Pd", "atoms": 3, "substrate": "bare ZrN(100)", "series": ["Pd clusters on bare ZrN(100), by the number of atoms", "Clusters of 3 atoms on bare ZrN(100), by the metal", "Clusters of 3 Pd atoms, by the substrate"], "slab": "The slab was cut from the bulk crystal, with 4 atomic layers. The lowest 2 are held at the bulk's places. Its cell has 104 atoms. ", "method": "Plane-wave PAW DFT, with a dipole correction, a 3×3 k-mesh and 0.15 eV of Gaussian smearing, from which the energies are extrapolated to none. r²SCAN+rVV10 (cutoff 510 eV) chose the structures. RPBE (510 eV) and PBEsol (510 eV) relaxed those again wherever they give a value, with no wider search. All are on r²SCAN+rVV10's lattice. In the DFT code each final energy had a search for lower electronic states with collinear spins, which doesn't try every magnetic order. There is no spin–orbit, zero-point or thermal term, and no vibrations were calculated. The free atom is in each method's lowest state, which needn't be the real atom's.", "search": "The learned potentials PET-MAD-S v1.6.0 and PET-OMat-S v1.0.0 (with D3) and a third one relaxed 370 random, grown and altered starts, and any that split or came within 4.3 Å of its periodic image was dropped. r²SCAN+rVV10 at 450 eV on a 2×2 k-mesh shifted off Γ began to relax 15 of their low structures, and went on with 6, of which 3 had the full settings. A potential also chose some of the relaxations' steps, but every structure here ends on DFT's own forces (at most 0.06 eV/Å, or 0.08 in the other relaxed methods).", "definitions": "A cluster is heaped if an atom sits on top of others, or stands over 1.2 Å above one and clearly further from the slab, so an upright one counts. Any other is called flat, and can be tilted, puckered or even three-dimensional. Either may be a saddle. One under which a bond of the slab has parted counts apart, as reacted. Reactions, alloying and defects weren't searched for. But for their difference, the energies are of the lower of flat and heaped, and a positive binding is a gain.", "known_errors": "This method missed our own marks against measurements. In r²SCAN+rVV10, dimers' binding on metals had a median error of 47% (0.09 eV; always guessing the measured median gives 34%), too strong in 6 of 14, with the right sign in 10 of 11 changes over 0.1 eV. Lone atoms' binding, nearly all on metals, had a median error of 26% (0.53 eV; always guessing the measured median gives 15%), too strong in 21 of 26, with the right sign in 48 of 62 changes over 0.1 eV. Whether the flat cluster of six is the lower gave the observed wetting in 50 of 59 pairs, and wrongly said 'wets' in 9 and 'does not wet' in 0, while guessing that metals alone are wetted gets 50. No nitride, silica or passivated face was among these. A search of twice the effort from another seed, on 25 random pairs of this sort, ended over 0.1 eV lower for 8 of 129 structures and as much higher for 1 (by at most 1.2 eV, or 11% of that one's binding against free atoms). It found 6 forms that the first hadn't, and missed 3. With a denser mesh (and a metal one layer thicker) or a wider sheet, the binding per atom of 12 clusters of four against free atoms moved by at most 0.09 eV (2%). Heaped less flat moved by at most 0.11 eV (10% of its mean size), but for one case whose new search missed the lowest heap, by 2.0 eV.", "doubts": ["Bulk Pd is magnetic in r²SCAN+rVV10 and RPBE, which the real metal isn't.", "Some of these results are doubtful; see the notes after them."], "note": "Its flat form's atoms differ in height by 0.9 Å, so that form isn't a level layer.", "energies_eV": {"heaped less flat, for the whole cluster (positive if flat is lower)": {"r²SCAN+rVV10": 0.19, "RPBE": 0.02, "PBEsol": 0.11}, "binding per atom, against lone adatoms": {"r²SCAN+rVV10": 0.3, "RPBE": 0.31, "PBEsol": 0.4}, "binding of the last atom, against a lone adatom": {"r²SCAN+rVV10": 0.41, "RPBE": 0.49, "PBEsol": 0.5}, "energy per atom over the bulk metal": {"r²SCAN+rVV10": 0.66, "RPBE": 0.42, "PBEsol": 0.71}, "binding per atom, against free atoms": {"r²SCAN+rVV10": 3.78, "RPBE": 2.68, "PBEsol": 3.74}}, "agreement_on_the_sign": {"heaped less flat, for the whole cluster (positive if flat is lower)": "too close to tell, as a value is within 0.05 eV of zero", "binding per atom, against lone adatoms": "all 3 methods agree"}, "structures_in_r²SCAN+rVV10": {"surface_cell_ang": [[11.67, 0.0], [0.0, 11.67]], "flat": {"shape": "planar", "raised_atoms": 0, "distances_between_neighbours_ang": [2.62, 2.62, 2.86], "each_atom's_nearest_in_the_slab_ang": ["Zr 2.70", "N 2.05", "N 2.05"], "heights_over_the_clean_slab's_highest_atom_but_H_ang": [2.79, 1.84, 1.84], "largest_move_of_a_slab_atom_but_H_ang": 0.28, "bader_charge_e": -1.31, "atoms'_Hirshfeld_moments_muB": [0.0, 0.0, 0.0], "moment_of_the_cell_muB": 0.0, "work_function_eV": 3.35, "binding_within_the_cluster_lifted_off_and_frozen_eV": 3.86, "binding_of_that_frozen_cluster_to_the_slab_eV": 7.47, "distance_to_its_periodic_image_ang": 9.3, "atoms_from_its_middle_ang": ["Pd 1.09 -0.73 0.63", "Pd 0.25 1.55 -0.32", "Pd -1.34 -0.82 -0.32"], "nearest_slab_atoms_ang": ["N -1.64 -0.91 -2.34", "N 0.21 1.87 -2.34", "Zr 0.76 -0.51 -2.04", "Zr -2.07 1.39 -2.20", "Zr 2.50 2.27 -2.24", "Zr -1.13 -3.18 -2.24", "Zr -3.85 -1.35 -2.25", "Zr -0.23 4.08 -2.25"]}, "heaped": {"shape": "planar", "raised_atoms": 1, "distances_between_neighbours_ang": [2.51, 2.51, 2.75], "each_atom's_nearest_in_the_slab_ang": ["N 2.07", "N 2.07", "Zr 4.16"], "heights_over_the_clean_slab's_highest_atom_but_H_ang": [1.82, 1.82, 3.91], "largest_move_of_a_slab_atom_but_H_ang": 0.23, "bader_charge_e": -1.24, "atoms'_Hirshfeld_moments_muB": [0.0, 0.0, 0.0], "moment_of_the_cell_muB": 0.0, "work_function_eV": 3.39, "binding_within_the_cluster_lifted_off_and_frozen_eV": 4.08, "binding_of_that_frozen_cluster_to_the_slab_eV": 7.06, "distance_to_its_periodic_image_ang": 9.5, "atoms_from_its_middle_ang": ["Pd -0.70 -1.19 -0.70", "Pd 0.83 1.10 -0.70", "Pd -0.13 0.09 1.39"], "nearest_slab_atoms_ang": ["N -0.82 -1.47 -2.74", "N 1.04 1.32 -2.74", "Zr -1.29 0.86 -2.52", "Zr 1.49 -0.99 -2.54", "Zr -3.06 -1.88 -2.60", "Zr 0.56 3.55 -2.60", "Zr 3.27 1.74 -2.61", "Zr -0.35 -3.69 -2.61"]}}, "lone_adatom": {"binding_against_the_free_atom_eV": {"r²SCAN+rVV10": 3.47, "RPBE": 2.36, "PBEsol": 3.33}, "in_r²SCAN+rVV10": {"each_atom's_nearest_in_the_slab_ang": ["N 2.08"], "heights_over_the_clean_slab's_highest_atom_but_H_ang": [1.85], "largest_move_of_a_slab_atom_but_H_ang": 0.23, "bader_charge_e": -0.71, "atoms'_Hirshfeld_moments_muB": [0.6], "moment_of_the_cell_muB": 0.5, "work_function_eV": 2.98}}, "free_atom's_unpaired_electrons": {"r²SCAN+rVV10": 0.0, "RPBE": 0.0, "PBEsol": 0.0}, "bulk_metal_cohesive_energy_eV": {"r²SCAN+rVV10": 4.44, "RPBE": 3.09, "PBEsol": 4.44}, "clean_slab_in_r²SCAN+rVV10": {"work_function_eV": 2.29}, "other_runs": "Those of the lone adatom, the clean slab and the other references are in this pair's record of two atoms, and each smaller cluster's in its own.", "notes_on_the_results": {"doubts": ["The program questioned the state or energy of the heaped cluster in r²SCAN+rVV10 (density_in_vacuum) and the heaped cluster in RPBE (density_in_vacuum)."]}, "run_times": ["relaxations with a learned potential, and not DFT, 4 runs (107 atoms): 1 to 10 s each on one shared H100.", "search for a cluster's structures on the learned potential PET-MAD-S v1.6.0 (107 atoms): 375 s on 8 vCPUs (AMD EPYC).", "search for a cluster's structures on the learned potential PET-OMat-S v1.0.0 (107 atoms): 442 s on 8 vCPUs (AMD EPYC).", "r²SCAN+rVV10 points of a first look at a cluster, in the DFT code, 5 runs (107 atoms): 128 to 325 s each on 8 vCPUs (AMD EPYC, AMD EPYC 9755, Intel Xeon).", "r²SCAN+rVV10 points of a first look at a cluster (first steps chosen on PET-MAD-S v1.6.0, corrected to them), in the DFT code, 4 runs (107 atoms): 151 to 385 s each on 8 vCPUs (AMD EPYC, AMD EPYC 9755, Intel Xeon).", "r²SCAN+rVV10 points of a first look at a cluster (first steps chosen on PET-OMat-S v1.0.0, corrected to them), in the DFT code, 6 runs (107 atoms): 108 to 893 s each on 8 vCPUs (AMD EPYC, Intel Xeon).", "r²SCAN+rVV10 points that relax a cluster (first steps chosen on PET-OMat-S v1.0.0, corrected to them), in the DFT code, 2 runs (107 atoms): 217 to 1,044 s each on 8 vCPUs (AMD EPYC, Intel Xeon).", "r²SCAN+rVV10 points that relax a cluster, with the search for lower states (first steps chosen on PET-OMat-S v1.0.0, corrected to them), in the DFT code, 2 runs (107 atoms): 573 to 1,882 s each on 32 vCPUs (AMD EPYC, Intel Xeon).", "r²SCAN+rVV10 points that relax a cluster, with the search for lower states, in the DFT code (107 atoms): 1,051 s on 32 vCPUs (AMD EPYC).", "RPBE points that relax a cluster, with the search for lower states (first steps chosen on PET-OMat-S v1.0.0, corrected to them), in the DFT code (107 atoms): 334 s on 32 vCPUs (AMD EPYC).", "PBEsol points that relax a cluster, with the search for lower states (first steps chosen on PET-OMat-S v1.0.0, corrected to them), in the DFT code (107 atoms): 712 s on 32 vCPUs (Intel Xeon).", "r²SCAN+rVV10 single points of a cluster lifted off its slab, with the search for lower states, in the DFT code, 2 runs (3 atoms): 141 to 219 s each on 8 vCPUs (AMD EPYC 9755).", "RPBE points that relax a cluster, with the search for lower states, in the DFT code (107 atoms): 390 s on 32 vCPUs (Intel Xeon).", "PBEsol points that relax a cluster, with the search for lower states, in the DFT code (107 atoms): 243 s on 32 vCPUs (AMD EPYC)."]}